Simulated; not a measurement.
{"series": "Interstitial Cl at the dislocations of W", "what_changes": "the dislocation", "about": "These values are gathered from the members' own records, and the series may have further members that aren't given here. A pair of members is compared in the methods that have both. The methods disagree on it if two put it in opposite orders, each by more than any stated margin, and it's otherwise too close to tell if one is within that margin. Signs are counted likewise. A percentage is null where the mean size is within the margin. Agreement between methods doesn't show that they're right.", "quantities": [{"quantity": "the binding energy at the best place found, in eV (positive for attraction)", "methods_and_checks": ["Plane-wave PAW DFT, on periodic arrays of dislocations 1 to 4 nm apart. PBEsol relaxed the structures, or RPBE those of Fe, Co and Ni, and the other methods are single points. This kind of calculation narrowly missed its check against measurements. r²SCAN gave 9 of 13 bindings within a factor of 1.5 (median error 18%), while H in Al, N in Fe, O in Ta and Ag in Al were 36 to 70% too weak. Differences between like cases had 13 of 16 signs right, but a median error of 53%, where 50% was allowed. That covers only the hosts Al, Fe, Ni, Cu, Ag, Ta and W."], "members": [{"member": "1/2⟨111⟩ 71° mixed dislocation", "PBEsol": 6.14, "r²SCAN": 6.36, "RPBE": 5.87}, {"member": "1/2⟨111⟩ edge dislocation", "PBEsol": 6.13, "r²SCAN": 6.46, "RPBE": 5.96}, {"member": "1/2⟨111⟩ screw dislocation", "PBEsol": 4.12, "r²SCAN": 4.14, "RPBE": 3.79}, {"member": "⟨100⟩ edge dislocation", "PBEsol": 7.83, "r²SCAN": 8.04, "RPBE": 7.53}], "agreement": {"margin": 0.03, "all methods": {"on_each_member's_sign": {"agree": 4, "disagree": 0}, "on_each_pair's_order": {"agree": 5, "disagree": 0, "too_close_to_tell": 1}}, "r²SCAN against PBEsol": {"on_each_member's_sign": {"agree": 4, "disagree": 0}, "on_each_pair's_order": {"agree": 5, "disagree": 0, "too_close_to_tell": 1}, "mean_difference": 0.195, "mean_absolute_difference_as_percent_of_the_mean_size": 3.2, "mean_absolute_difference_in_changes_between_members_as_percent_of_their_mean_size": 8.4}, "RPBE against PBEsol": {"on_each_member's_sign": {"agree": 4, "disagree": 0}, "on_each_pair's_order": {"agree": 5, "disagree": 0, "too_close_to_tell": 1}, "mean_difference": -0.267, "mean_absolute_difference_as_percent_of_the_mean_size": 4.4, "mean_absolute_difference_in_changes_between_members_as_percent_of_their_mean_size": 4.6}}}]}